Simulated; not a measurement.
{"series": "Local modes of P_Ga in zinc-blende GaAs, by charge", "what_changes": "the charge", "about": "These values are gathered from the members' own records, and the series may have further members that aren't given here. A pair of members is compared in the methods that have both. The methods disagree on it if two put it in opposite orders, each by more than any stated margin, and it's otherwise too close to tell if one is within that margin. Signs are counted likewise. A percentage is null where the mean size is within the margin. Agreement between methods doesn't show that they're right.", "quantities": [{"quantity": "the harmonic wavenumber of the highest local vibrational mode of the defect's light atoms and their neighbours, in cm⁻¹", "methods_and_checks": ["Plane-wave PAW DFT in VASP, by finite displacements, in cells of 64 to 224 sites. Each method relaxes the defect itself, on one fixed lattice. A mode counts as local only outside the host's phonon bands, so a defect with none may still vibrate faster than one whose mode lies in a gap between them. Another method's value is for the mode that is highest in r²SCAN, though it may not be that method's own highest. It's r²SCAN's value times their ratio, which may be from a smaller cell or fewer k-points. A small v is a vacancy. For modes of heavier atoms, r²SCAN passed a check against 45 measured lines in semiconductors, with none in an oxide. It found no mode for one. Its harmonic values of the rest were 2.0% off on average and 9% at worst, and its changes between defects in one host were 8% off, with the right sign in 269 of the 270 that were over 3%. HSE06 was about 2% off, and PBEsol and RPBE 3 to 4% too low."], "members": [{"member": "+1", "note": "In r²SCAN it lies 5% above the host's phonon bands, but so near them that the longest longitudinal optical waves, which the cell lacks, may reach it. The light atom with the largest share is P (64%), which is nearest to As at 2.45 Å and As at 2.46 Å.", "r²SCAN": 299.0, "HSE06": 308.0, "PBEsol": 302.0, "RPBE": 292.0}, {"member": "+2", "note": "In r²SCAN it lies 18% above the host's phonon bands. The light atom with the largest share is P (80%), which is nearest to As at 2.39 Å and As at 2.39 Å.", "r²SCAN": 337.0, "HSE06": 343.0, "PBEsol": 328.0, "RPBE": 339.0}], "agreement": {"margin": 10.0, "all methods": {"on_each_member's_sign": {"agree": 2, "disagree": 0}, "on_each_pair's_order": {"agree": 1, "disagree": 0}}, "HSE06 against r²SCAN": {"on_each_member's_sign": {"agree": 2, "disagree": 0}, "on_each_pair's_order": {"agree": 1, "disagree": 0}, "mean_difference": 7.5, "mean_absolute_difference_as_percent_of_the_mean_size": 2.4, "mean_absolute_difference_in_changes_between_members_as_percent_of_their_mean_size": 7.9}, "PBEsol against r²SCAN": {"on_each_member's_sign": {"agree": 2, "disagree": 0}, "on_each_pair's_order": {"agree": 1, "disagree": 0}, "mean_difference": -3.0, "mean_absolute_difference_as_percent_of_the_mean_size": 1.9, "mean_absolute_difference_in_changes_between_members_as_percent_of_their_mean_size": 31.6}, "RPBE against r²SCAN": {"on_each_member's_sign": {"agree": 2, "disagree": 0}, "on_each_pair's_order": {"agree": 1, "disagree": 0}, "mean_difference": -2.5, "mean_absolute_difference_as_percent_of_the_mean_size": 1.4, "mean_absolute_difference_in_changes_between_members_as_percent_of_their_mean_size": 23.7}}}]}